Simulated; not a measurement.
{"subject": "Diffusion of Cl in place of Si, with one Si vacancy, along the Σ11 (113)[1-10] symmetric tilt boundary of CoSi2 (fluorite)", "series": ["Vacancies, alone or with a guest, diffusing along the Σ11 (113)[1-10] symmetric tilt boundary of CoSi2 (fluorite), in which the moving element changes", "Diffusion of Cl in place of Si, with one Si vacancy, along grain boundaries of CoSi2 (fluorite), in which the boundary changes"], "method": "Plane-wave PAW r²SCAN, at a cutoff of 510 eV, with no spin–orbit coupling, zero-point energy, tunnelling or entropy. The periodic cell has 180 sites and one defect, 8.4 Å from its images. Its size is fixed, as are the atoms at its second boundary, 12.1 Å away. The perfect crystal's cell has 96 sites, and meshes that are about as dense. A learned potential proposed the defect's forms and the hops between them, some of several atoms at once, within about 4.5 Å of the boundary. An optimiser of ours then relaxed on r²SCAN's forces the forms that might be lowest, and the forms and saddles of the lowest routes, aiming at 0.03 eV/Å, on 4 k-points and with a Gaussian smearing of 0.25 eV. Those runs had no spin. It passed by those of the host's hops that the potential, corrected by the case's DFT results, put about 0.3 eV or more under their route's top. Hops in which atoms pass from site to site in a ring round the cell, or that take an antisite about half its width from the rest of the defect, were left out. Each relaxed hop was traced from end to end, in steps that move no atom by more than about 1 Å, so a short one may have no points but its ends and its top. No frequencies were calculated. Each energy is a single point on 25 k-points, with a search for lower electronic states, extrapolated from a smearing of 0.15 eV. There the program solves a few k-points and interpolates to the rest, and the search's trials take a coarser mesh. The other methods are such single points on r²SCAN's deciding structures, on 25 k-points, scaled to their own volume of CoSi2: PBEsol (390 eV, lengths × 0.9993) and RPBE (390 eV, lengths × 1.0144). Lengths, charges and moments are r²SCAN's. A route is a chain of hops that carries Cl on without end, at least partly along the named direction, and its migration barrier is its highest point over that defect's lowest form. A guest and its vacancy or extra atom travel together, within about half the cell's width, so routes on which they part are left out. Of the host's atoms only Si was sent from site to site, so forms and routes with antisites weren't sought, though any that turned up count. They could raise or lower the barrier. Each migration barrier counts from the lowest state in its own cell, so where the boundary binds the mover it can have a higher one than the crystal and still carry more.", "known_errors": "In random cases without a gap, a second search, twice as hard and on another potential, changed the easiest direction's value by 0.03 eV on average (2% of the mean value), and by over 0.1 eV in 4 of 32, and the other direction's by 0.02 eV on average (1% of the mean value), and by over 0.1 eV in 3 of 32. In tests, mostly of metals' grain boundaries, a new search in a cell of about twice the area changed the easiest direction's value by 0.15 eV on average (8% of the mean value), and by over 0.1 eV in 7 of 12, and the other direction's by 0.13 eV on average (6% of the mean value), and by over 0.1 eV in 3 of 11. One ordered boundary or interface at 0 K isn't a real one, which is more disordered and has many routes. ", "lab_check": "Too few measurements could be compared to pass or fail our migration barriers in conducting compounds. The mean error of r²SCAN was 1.56 eV for 3 loosely measured activation energies of guests in films of TiN (205% of their size, with all of ours too high). Such measurements disagree widely, and a film may have open gaps between its grains.", "clean_boundary": {"method": "r²SCAN", "crystal": "fluorite", "sigma": 11, "disorientation_deg": 50.48, "energy_J_m2": 1.024, "excess_volume_A": 0.06, "roomiest_hole_radius_A": 2.29, "roomiest_hole_radius_in_the_bulk_A": 2.3, "repeat_in_coincidence_cells": 2, "found_by": "A search of 2,272 trials on interatomic potentials, ranked by the learned PET-MAD, varied the grains' slide, the boundary's number of atoms and its repeat, at the crystal's composition. r²SCAN relaxed the lowest candidates, and this is the lowest of those that ended soundly, or the simplest that ties with it."}, "doubts": ["At the boundary a lone Si vacancy's lowest form has antisites in r²SCAN. Those weren't sought systematically beside the guest, so the pair may be only metastable, and its values don't compare with that vacancy's."], "in_the_perfect_crystal": [{"defect": "Cl in place of Si, with one Si vacancy", "searched": {"PET-MAD": {"starts": 99, "forms": 7, "paths": 13}, "r²SCAN": {"forms": 2, "paths": 2}}, "forms": [{"form": "A", "Cl": {"neighbours_A": {"Co": [2.23, 2.23, 2.28, 2.29]}, "next_atom_beyond_those_A": 2.8, "Voronoi_volume_A3": 15.2, "from_the_nearest_Si_site_A": 0.17, "Bader_charge_e": -0.57}, "emptiest_Si_site_before_it_was_emptied": {"neighbours_A": {"Co": [2.3, 2.3, 2.3, 2.3], "Si": [2.66, 2.66, 2.66, 2.66, 2.66, 2.66]}, "next_atom_beyond_those_A": 3.76, "Voronoi_volume_A3": 13.5}, "nearest_atom_to_that_site_now_A": 2.15, "Cl_to_that_A": 2.49, "over_the_lowest_form_eV": {"r²SCAN": 0.0}}, {"form": "B", "Cl": {"neighbours_A": {"Co": [2.25, 2.25, 2.26, 2.29], "Si": [2.78, 2.78, 2.79, 2.79, 2.82, 2.82]}, "next_atom_beyond_those_A": 3.69, "Voronoi_volume_A3": 14.3, "from_the_nearest_Si_site_A": 0.04, "Bader_charge_e": -0.56}, "emptiest_Si_site_before_it_was_emptied": {"neighbours_A": {"Co": [2.3, 2.3, 2.3, 2.3], "Si": [2.66, 2.66, 2.66, 2.66, 2.66, 2.66]}, "next_atom_beyond_those_A": 3.76, "Voronoi_volume_A3": 13.5}, "nearest_atom_to_that_site_now_A": 2.15, "Cl_to_that_A": 3.72, "over_the_lowest_form_eV": {"r²SCAN": 0.71}}], "main_hops": [{"hop": 1, "between_forms": ["A", "A"], "atoms_that_move_A": [["Cl", 2.32]], "Cl_at_the_top": {"neighbours_A": {"Co": [2.13, 2.14]}, "next_atom_beyond_those_A": 2.81, "Voronoi_volume_A3": 17.0, "Bader_charge_e": -0.58}, "top_over_its_two_ends_eV": {"r²SCAN": [1.04, 1.04]}, "top_over_the_lowest_form_eV": {"r²SCAN": 1.04}}, {"hop": 2, "between_forms": ["A", "B"], "atoms_that_move_A": [["Si", 2.77]], "Si_at_the_top": {"neighbours_A": {"Co": [2.13, 2.17]}, "next_atom_beyond_those_A": 2.52, "Voronoi_volume_A3": 15.4, "Bader_charge_e": 0.69}, "top_over_its_two_ends_eV": {"r²SCAN": [1.94, 1.23]}, "top_over_the_lowest_form_eV": {"r²SCAN": 1.94}}], "lowest_route_in_any_direction": {"hops_in_a_repeat": 6, "repeat_A": 3.76, "highest_hop": 2, "migration_barrier_eV": {"r²SCAN": 1.94, "PBEsol": 1.72, "RPBE": 1.61}}}], "at_the_boundary": [{"defect": "Cl in place of Si, with one Si vacancy", "searched": {"PET-MAD": {"starts": 700, "forms": 326, "paths": 560}, "r²SCAN": {"forms": 38, "paths": 23, "further_tops_looked_at": 20}}, "forms": [{"form": "A", "Cl": {"height_A": 1.62, "neighbours_A": {"Co": [2.32, 2.38, 2.4], "Si": [2.56]}, "next_atom_beyond_those_A": 2.92, "Voronoi_volume_A3": 17.4, "from_the_nearest_Si_site_A": 0.78}, "emptiest_Si_site_before_it_was_emptied": {"height_A": 1.13, "neighbours_A": {"Co": [2.2, 2.22, 2.46, 2.47], "Si": [2.27, 2.46, 2.52, 2.63, 2.68, 2.71]}, "next_atom_beyond_those_A": 3.42, "Voronoi_volume_A3": 12.1}, "nearest_atom_to_that_site_now_A": 1.89, "Cl_to_that_A": 1.89, "over_the_lowest_form_eV": {"r²SCAN": 0.0}}, {"form": "B", "Cl": {"height_A": 0.09, "neighbours_A": {"Si": [2.18], "Co": [2.25, 2.35]}, "next_atom_beyond_those_A": 3.0, "Voronoi_volume_A3": 17.8, "from_the_nearest_Si_site_A": 1.06, "moment_muB": -0.0}, "emptiest_Si_site_before_it_was_emptied": {"height_A": 1.13, "neighbours_A": {"Co": [2.21, 2.22, 2.53], "Si": [2.24, 2.51, 2.53, 2.62, 2.77, 2.78]}, "next_atom_beyond_those_A": 3.57, "Voronoi_volume_A3": 13.5}, "nearest_atom_to_that_site_now_A": 1.88, "Cl_to_that_A": 1.88, "over_the_lowest_form_eV": {"r²SCAN": 0.04}}, {"form": "C", "Cl": {"height_A": 0.92, "neighbours_A": {"Co": [2.17, 2.17], "Si": [2.2, 2.51, 2.63, 2.63]}, "next_atom_beyond_those_A": 3.14, "Voronoi_volume_A3": 14.9, "from_the_nearest_Si_site_A": 0.87}, "emptiest_Si_site_before_it_was_emptied": {"height_A": 1.13, "neighbours_A": {"Co": [2.2, 2.22, 2.46, 2.47], "Si": [2.27, 2.46, 2.52, 2.63, 2.68, 2.71]}, "next_atom_beyond_those_A": 3.42, "Voronoi_volume_A3": 12.1}, "nearest_atom_to_that_site_now_A": 2.01, "Cl_to_that_A": 4.35, "over_the_lowest_form_eV": {"r²SCAN": 0.69}}, {"form": "D", "Cl": {"height_A": 1.19, "neighbours_A": {"Co": [2.19, 2.32, 2.4], "Si": [2.31]}, "next_atom_beyond_those_A": 2.68, "Voronoi_volume_A3": 16.0, "from_the_nearest_Si_site_A": 0.35, "moment_muB": 0.01}, "emptiest_Si_site_before_it_was_emptied": {"height_A": 1.38, "neighbours_A": {"Co": [2.3, 2.42, 2.45, 2.46], "Si": [2.54, 2.57, 2.6, 2.63, 2.86, 2.95]}, "next_atom_beyond_those_A": 3.6, "Voronoi_volume_A3": 14.2}, "nearest_atom_to_that_site_now_A": 2.19, "Cl_to_that_A": 2.19, "over_the_lowest_form_eV": {"r²SCAN": 1.19}}, {"form": "E", "Cl": {"height_A": 0.54, "neighbours_A": {"Co": [2.16], "Si": [2.17]}, "next_atom_beyond_those_A": 2.52, "Voronoi_volume_A3": 18.8, "from_the_nearest_Si_site_A": 0.87, "moment_muB": 0.02}, "emptiest_Si_site_before_it_was_emptied": {"height_A": 1.49, "neighbours_A": {"Co": [2.26, 2.41, 2.42, 2.43], "Si": [2.49, 2.52, 2.6, 2.63, 2.83]}, "next_atom_beyond_those_A": 3.09, "Voronoi_volume_A3": 13.7}, "nearest_atom_to_that_site_now_A": 2.22, "Cl_to_that_A": 2.91, "over_the_lowest_form_eV": {"r²SCAN": 1.31}}, {"form": "F", "Cl": {"height_A": 1.67, "neighbours_A": {"Co": [2.21, 2.28], "Si": [2.25]}, "next_atom_beyond_those_A": 2.9, "Voronoi_volume_A3": 18.0, "from_the_nearest_Si_site_A": 1.04}, "emptiest_Si_site_before_it_was_emptied": {"height_A": 2.29, "neighbours_A": {"Co": [2.28, 2.3, 2.32, 2.58], "Si": [2.57, 2.63, 2.63, 2.71, 2.71, 2.71]}, "next_atom_beyond_those_A": 3.45, "Voronoi_volume_A3": 13.8}, "nearest_atom_to_that_site_now_A": 1.71, "Cl_to_that_A": 1.71, "over_the_lowest_form_eV": {"r²SCAN": 1.39}}, {"form": "G", "Cl": {"height_A": 0.4, "neighbours_A": {"Si": [2.19, 2.2], "Co": [2.23]}, "next_atom_beyond_those_A": 2.93, "Voronoi_volume_A3": 16.3, "from_the_nearest_Si_site_A": 1.48}, "emptiest_Si_site_before_it_was_emptied": {"height_A": 1.13, "neighbours_A": {"Co": [2.2, 2.22, 2.46, 2.47], "Si": [2.27, 2.46, 2.52, 2.63, 2.68, 2.71]}, "next_atom_beyond_those_A": 3.42, "Voronoi_volume_A3": 12.1}, "nearest_atom_to_that_site_now_A": 1.99, "Cl_to_that_A": 4.67, "host_atoms_well_off_their_sites": 1, "over_the_lowest_form_eV": {"r²SCAN": 1.47}}, {"form": "H", "Cl": {"height_A": 1.56, "neighbours_A": {"Si": [2.16], "Co": [2.31, 2.34]}, "next_atom_beyond_those_A": 2.86, "Voronoi_volume_A3": 19.0, "from_the_nearest_Si_site_A": 1.13, "moment_muB": 0.02}, "emptiest_Si_site_before_it_was_emptied": {"height_A": 1.38, "neighbours_A": {"Co": [2.3, 2.42, 2.45, 2.46], "Si": [2.54, 2.57, 2.6, 2.63, 2.86, 2.95]}, "next_atom_beyond_those_A": 3.6, "Voronoi_volume_A3": 14.2}, "nearest_atom_to_that_site_now_A": 1.88, "Cl_to_that_A": 2.67, "host_atoms_well_off_their_sites": 2, "over_the_lowest_form_eV": {"r²SCAN": 1.96}}, {"form": "I", "Cl": {"height_A": 1.22, "neighbours_A": {"Co": [2.22, 2.23], "Si": [2.28]}, "next_atom_beyond_those_A": 2.63, "Voronoi_volume_A3": 16.2, "from_the_nearest_Si_site_A": 0.24}, "emptiest_Si_site_before_it_was_emptied": {"height_A": 2.29, "neighbours_A": {"Co": [2.28, 2.3, 2.32, 2.58], "Si": [2.57, 2.63, 2.63, 2.71, 2.71, 2.71]}, "next_atom_beyond_those_A": 3.45, "Voronoi_volume_A3": 13.8}, "nearest_atom_to_that_site_now_A": 2.18, "Cl_to_that_A": 3.22, "host_atoms_well_off_their_sites": 2, "over_the_lowest_form_eV": {"r²SCAN": 2.24}}], "main_hops": [{"hop": 1, "between_forms": ["C", "G"], "atoms_that_move_A": [["Cl", 1.6], ["Si", 1.32]], "Cl_at_the_top": {"height_A": 0.22, "neighbours_A": {"Si": [2.16, 2.23], "Co": [2.28]}, "next_atom_beyond_those_A": 2.62, "Voronoi_volume_A3": 16.3}, "top_over_its_two_ends_eV": {"r²SCAN": [1.25, 0.47]}, "top_over_the_lowest_form_eV": {"r²SCAN": 1.94}}, {"hop": 2, "between_forms": ["one that isn't listed", "one that isn't listed"], "atoms_that_move_A": [["Si", 1.61]], "Si_at_the_top": {"height_A": 1.41, "neighbours_A": {"Co": [2.26, 2.34, 2.43], "Si": [2.4]}, "next_atom_beyond_those_A": 2.7, "Voronoi_volume_A3": 15.7}, "top_over_the_lowest_form_eV": {"r²SCAN": 2.41}}, {"hop": 3, "between_forms": ["I", "one that isn't listed"], "atoms_that_move_A": [["Si", 1.05]], "Si_at_the_top": {"height_A": 1.1, "neighbours_A": {"Co": [2.27, 2.31, 2.35, 2.8], "Si": [2.57, 2.64]}, "next_atom_beyond_those_A": 2.88, "Voronoi_volume_A3": 15.4}, "top_over_the_lowest_form_eV": {"r²SCAN": 2.44}}, {"hop": 4, "between_forms": ["I", "D"], "atoms_that_move_A": [["Si", 2.39], ["Si", 0.82]], "Si_at_the_top": {"height_A": 1.28, "neighbours_A": {"Co": [2.22, 2.24]}, "next_atom_beyond_those_A": 2.56, "Voronoi_volume_A3": 17.3}, "top_over_its_two_ends_eV": {"r²SCAN": [0.21, 1.26]}, "top_over_the_lowest_form_eV": {"r²SCAN": 2.46}}, {"hop": 5, "between_forms": ["E", "F"], "atoms_that_move_A": [["Si", 2.8], ["Cl", 2.26]], "Cl_at_the_top": {"height_A": 1.44, "neighbours_A": {"Co": [2.22, 2.25], "Si": [2.31]}, "next_atom_beyond_those_A": 2.83, "Voronoi_volume_A3": 17.0, "moment_muB": 0.01}, "top_over_its_two_ends_eV": {"r²SCAN": [1.18, 1.1]}, "top_over_the_lowest_form_eV": {"r²SCAN": 2.49}}, {"hop": 6, "between_forms": ["H", "F"], "atoms_that_move_A": [["Si", 2.87], ["Si", 0.86]], "Si_at_the_top": {"height_A": 1.34, "neighbours_A": {"Co": [2.23, 2.23], "Cl": [2.39], "Si": [2.51, 2.59]}, "next_atom_beyond_those_A": 3.08, "Voronoi_volume_A3": 16.5}, "top_over_its_two_ends_eV": {"r²SCAN": [0.57, 1.14]}, "top_over_the_lowest_form_eV": {"r²SCAN": 2.53}}], "lowest_route_along_[1-10]": {"hops_in_a_repeat": 27, "repeat_A": {"[1-10]": 7.52, "[33-2]": 0.0}, "highest_hop": 4, "migration_barrier_eV": {"r²SCAN": 2.46, "PBEsol": 2.14, "RPBE": 2.09}}, "lowest_route_along_[33-2]": {"hops_in_a_repeat": 15, "repeat_A": {"[1-10]": 1.88, "[33-2]": 6.23}, "highest_hop": 6, "migration_barrier_eV": {"r²SCAN": 2.53, "PBEsol": 2.31, "RPBE": 2.09}}}], "result": {"in the perfect crystal": {"migration_barrier_eV": {"r²SCAN": 1.94, "PBEsol": 1.72, "RPBE": 1.61}}, "along [1-10]": {"migration_barrier_eV": {"r²SCAN": 2.46, "PBEsol": 2.14, "RPBE": 2.09}}, "along [33-2]": {"migration_barrier_eV": {"r²SCAN": 2.53, "PBEsol": 2.31, "RPBE": 2.09}}, "segregation_energy_eV_negative_if_bound": {"r²SCAN": -2.31, "PBEsol": -2.21, "RPBE": -2.07}, "easiest_top_over_the_lowest_state_in_the_perfect_crystal_eV": {"r²SCAN": 0.15, "PBEsol": -0.08, "RPBE": 0.02}, "easiest_direction_less_the_perfect_crystal_eV": {"r²SCAN": 0.52, "PBEsol": 0.41, "RPBE": 0.48}, "agreement": "The methods agree on the sign. In r²SCAN, PBEsol and RPBE the migration barrier is higher along the boundary. They span 0.11 eV, or 21% of the largest.", "with_the_segregation_energy_counted": {"about": "That difference plus the segregation energy is the change in the activation energy of the flux that this defect carries, while it's dilute and in equilibrium with the perfect crystal. A strongly bound one soon fills its sites, and then gains less. Another defect may carry more.", "easiest_direction_less_the_perfect_crystal_eV": {"r²SCAN": -1.79, "PBEsol": -1.8, "RPBE": -1.59}, "agreement": "The methods agree on the sign. In r²SCAN, PBEsol and RPBE that flux has a lower activation energy along the boundary. They span 0.21 eV, or 12% of the largest."}, "log10_rates": {"about": "The common logarithm of (kT/h) exp(−E/kT), per second, with that migration barrier as E. The prefactor is assumed, and entropies and correlation are left out, so it may be off by a few powers of ten. It's for a defect that is already there.", "at_100_C": {"easiest direction": {"r²SCAN": -20.3, "PBEsol": -16.0, "RPBE": -15.3, "spread": 5.0}, "perfect crystal": {"r²SCAN": -13.3, "PBEsol": -10.3, "RPBE": -8.9, "spread": 4.4}}, "at_400_C": {"easiest direction": {"r²SCAN": -5.3, "PBEsol": -2.9, "RPBE": -2.5, "spread": 2.8}, "perfect crystal": {"r²SCAN": -1.4, "PBEsol": 0.3, "RPBE": 1.1, "spread": 2.5}}}}, "structures": {"of": "Cl in place of Si, with one Si vacancy, at the boundary, relaxed in r²SCAN", "cell_A": [[9.3966, 6.233, 0.0], [-5.638, 6.233, 0.0], [0.0, 0.0, 24.167]], "boundary_at_z_A": 12.08, "symbols": "Co Co Co Co Co Co Si Si Si Si Si Si Si Si Si Si Si Si Si Si Si Si Si Si Si Si Co Co Co Co Co Co Co Co Co Co Co Co Co Co Co Co Co Co Co Co Co Co Co Co Co Co Co Co Co Co Co Co Co Co Co Co Co Co Co Co Co Co Co Co Co Co Co Co Co Co Co Co Co Co Si Si Si Si Si Si Si Si Si Si Si Si Si Si Si Si Si Si Si Si Si Si Si Si Si Si Si Si Si Si Si Si Si Si Si Si Si Si Si Si Si Si Si Si Si Si Si Si Si Si Si Si Si Si Si Si Si Si Si Si Si Si Si Si Si Si Si Si Si Si Si Si Si Si Si Si Si Si Si Si Si Si Si Si Si Si Si Si Si Si Si Si Si Si Si Si Si Si Cl", "lowest_form_A": [[7.51, 2.23, 22.85], [1.81, 0.6, 24.09], [5.7, 0.65, 24.14], [9.39, 8.46, 22.85], [3.69, 6.83, 24.09], [7.58, 6.89, 24.14], [5.77, 3.02, 0.04], [1.75, 3.0, 0.04], [3.74, 4.72, 1.1], [7.53, 4.78, 1.14], [3.75, 0.21, 1.38], [7.53, 0.15, 1.49], [1.9, 6.19, 22.57], [3.75, 0.09, 22.69], [7.52, 4.69, 23.04], [3.75, 4.53, 23.04], [7.65, 9.26, 0.04], [3.63, 9.23, 0.04], [5.62, 10.95, 1.1], [9.41, 11.02, 1.14], [5.63, 6.44, 1.38], [9.41, 6.39, 1.49], [3.78, 12.42, 22.57], [5.63, 6.33, 22.69], [9.4, 10.92, 23.04], [5.63, 10.76, 23.04], [5.65, 4.11, 2.04], [1.87, 4.05, 2.06], [3.77, 1.21, 3.45], [7.52, 1.23, 3.49], [3.77, 4.64, 5.26], [7.51, 4.66, 5.29], [1.9, 1.74, 6.72], [5.65, 1.8, 6.79], [5.61, 5.24, 8.56], [1.86, 5.18, 8.49], [7.54, 2.34, 10.01], [3.74, 2.25, 10.0], [1.92, 4.05, 10.78], [7.71, 5.61, 12.13], [3.61, 5.59, 12.29], [3.74, 2.12, 14.13], [7.52, 2.2, 14.12], [5.64, 5.01, 15.58], [1.86, 5.02, 15.59], [5.63, 1.6, 17.33], [1.87, 1.6, 17.34], [7.52, 4.49, 18.82], [3.75, 4.47, 18.86], [3.76, 1.05, 20.59], [7.52, 1.06, 20.59], [1.85, 3.91, 22.08], [5.66, 3.96, 22.1], [7.52, 10.34, 2.03], [3.75, 10.28, 2.06], [5.64, 7.45, 3.45], [9.4, 7.45, 3.47], [5.64, 10.87, 5.26], [9.4, 10.89, 5.26], [3.76, 8.0, 6.73], [7.55, 8.01, 6.73], [7.53, 11.42, 8.51], [3.78, 11.42, 8.53], [9.44, 8.57, 9.99], [5.64, 8.6, 9.95], [3.78, 10.21, 10.79], [9.43, 11.85, 12.04], [5.59, 11.83, 12.05], [5.6, 8.36, 14.06], [9.38, 8.42, 14.13], [7.49, 11.25, 15.53], [3.77, 11.24, 15.58], [7.5, 7.84, 17.31], [3.76, 7.83, 17.34], [9.38, 10.72, 18.81], [5.64, 10.7, 18.85], [5.64, 7.28, 20.59], [9.39, 7.3, 20.59], [3.73, 10.14, 22.08], [7.54, 10.19, 22.1], [5.64, 1.8, 2.29], [1.89, 1.77, 2.29], [3.77, 3.5, 3.28], [7.51, 3.51, 3.31], [1.88, 5.2, 4.04], [5.64, 5.2, 4.06], [1.89, 0.65, 4.71], [5.64, 0.68, 4.76], [3.78, 2.33, 5.54], [7.52, 2.35, 5.56], [1.87, 4.06, 6.42], [5.64, 4.1, 6.48], [3.74, 5.77, 7.21], [7.53, 5.76, 7.3], [7.54, 1.2, 7.99], [3.77, 1.19, 7.95], [1.85, 2.83, 8.67], [5.69, 2.91, 8.78], [7.46, 4.65, 9.75], [3.72, 4.39, 9.38], [7.58, 0.1, 10.61], [1.88, 1.55, 10.95], [5.66, 1.68, 10.96], [3.63, 3.21, 12.14], [7.65, 3.26, 12.1], [5.63, 1.52, 13.19], [1.86, 1.47, 13.22], [5.63, 6.02, 13.52], [1.85, 6.11, 13.62], [3.74, 4.44, 14.4], [7.51, 4.48, 14.35], [5.62, 2.75, 15.36], [1.88, 2.75, 15.38], [7.52, 1.04, 16.11], [3.75, 1.03, 16.15], [7.51, 5.58, 16.81], [3.76, 5.57, 16.83], [5.63, 3.91, 17.65], [1.87, 3.9, 17.65], [7.52, 2.18, 18.51], [3.75, 2.17, 18.52], [5.64, 0.5, 19.33], [1.86, 0.5, 19.34], [1.87, 5.04, 20.04], [5.64, 5.04, 20.04], [7.51, 3.38, 20.76], [3.76, 3.34, 20.83], [1.95, 1.62, 21.76], [5.56, 1.64, 21.78], [7.52, 8.03, 2.28], [3.76, 8.0, 2.29], [5.65, 9.73, 3.28], [9.39, 9.73, 3.29], [3.76, 11.43, 4.06], [7.52, 11.44, 4.05], [3.77, 6.89, 4.73], [7.52, 6.9, 4.73], [5.65, 8.57, 5.54], [9.42, 8.57, 5.54], [3.76, 10.3, 6.46], [7.53, 10.31, 6.44], [5.64, 11.97, 7.26], [9.4, 12.0, 7.25], [9.41, 7.42, 7.94], [5.67, 7.49, 7.88], [3.73, 9.1, 8.73], [7.52, 9.13, 8.74], [9.35, 10.88, 9.71], [5.72, 10.84, 9.71], [9.36, 6.27, 10.53], [7.53, 12.37, 10.62], [3.7, 7.77, 13.01], [7.52, 7.91, 10.91], [5.51, 9.45, 12.08], [9.47, 9.47, 12.1], [7.5, 7.72, 13.16], [7.51, 12.26, 13.47], [3.77, 12.32, 13.6], [5.63, 10.67, 14.34], [9.38, 10.71, 14.36], [7.48, 8.97, 15.34], [3.76, 8.95, 15.34], [9.38, 7.27, 16.12], [5.62, 7.26, 16.09], [9.37, 11.82, 16.81], [5.64, 11.8, 16.83], [7.5, 10.14, 17.62], [3.76, 10.13, 17.63], [9.38, 8.41, 18.51], [5.63, 8.4, 18.52], [7.52, 6.73, 19.32], [3.75, 6.73, 19.33], [3.75, 11.28, 20.03], [7.52, 11.28, 20.04], [9.39, 9.61, 20.76], [5.64, 9.57, 20.83], [3.83, 7.85, 21.76], [7.44, 7.88, 21.78], [4.92, 6.37, 10.46]], "top_of_the_easiest_route_A": [[7.51, 2.23, 22.85], [1.81, 0.6, 24.09], [5.7, 0.65, 24.14], [9.39, 8.46, 22.85], [3.69, 6.83, 24.09], [7.58, 6.89, 24.14], [5.77, 3.02, 0.04], [1.75, 3.0, 0.04], [3.74, 4.72, 1.1], [7.53, 4.78, 1.14], [3.75, 0.21, 1.38], [7.53, 0.15, 1.49], [1.9, 6.19, 22.57], [3.75, 0.09, 22.69], [7.52, 4.69, 23.04], [3.75, 4.53, 23.04], [7.65, 9.26, 0.04], [3.63, 9.23, 0.04], [5.62, 10.95, 1.1], [9.41, 11.02, 1.14], [5.63, 6.44, 1.38], [9.41, 6.39, 1.49], [3.78, 12.42, 22.57], [5.63, 6.33, 22.69], [9.4, 10.92, 23.04], [5.63, 10.76, 23.04], [5.64, 4.11, 2.03], [1.87, 4.04, 2.05], [3.75, 1.2, 3.46], [7.5, 1.21, 3.48], [3.73, 4.61, 5.25], [7.49, 4.62, 5.26], [1.86, 1.73, 6.75], [5.6, 1.74, 6.77], [5.58, 5.16, 8.49], [1.85, 5.14, 8.54], [7.48, 2.29, 9.98], [3.68, 2.31, 10.08], [1.86, 3.96, 10.84], [7.48, 5.6, 11.96], [3.72, 5.72, 12.08], [3.78, 2.42, 14.18], [7.52, 2.17, 14.14], [5.69, 5.09, 15.54], [1.87, 5.1, 15.57], [5.65, 1.61, 17.33], [1.92, 1.64, 17.37], [7.54, 4.51, 18.79], [3.78, 4.5, 18.85], [3.77, 1.06, 20.59], [7.52, 1.08, 20.59], [1.85, 3.91, 22.08], [5.66, 3.96, 22.09], [7.52, 10.34, 2.03], [3.75, 10.28, 2.06], [5.63, 7.44, 3.45], [9.38, 7.44, 3.49], [5.62, 10.85, 5.26], [9.38, 10.86, 5.26], [3.73, 7.96, 6.72], [7.5, 7.98, 6.78], [7.51, 11.41, 8.49], [3.7, 11.37, 8.5], [9.41, 8.56, 10.05], [5.58, 8.49, 9.98], [3.66, 10.16, 10.74], [9.44, 11.9, 11.95], [5.46, 11.7, 11.68], [5.73, 8.46, 14.13], [9.53, 8.39, 14.11], [7.44, 11.18, 15.5], [3.86, 11.25, 15.52], [7.58, 7.82, 17.33], [3.79, 7.85, 17.36], [9.4, 10.75, 18.8], [5.66, 10.71, 18.86], [5.65, 7.29, 20.59], [9.41, 7.3, 20.59], [3.73, 10.14, 22.08], [7.54, 10.2, 22.1], [5.62, 1.8, 2.29], [1.87, 1.76, 2.29], [3.76, 3.48, 3.28], [7.5, 3.48, 3.29], [1.86, 5.18, 4.05], [5.62, 5.19, 4.06], [1.87, 0.64, 4.73], [5.61, 0.65, 4.75], [3.73, 2.31, 5.55], [7.48, 2.32, 5.55], [1.86, 4.04, 6.44], [5.61, 4.04, 6.44], [3.71, 5.71, 7.24], [7.48, 5.72, 7.25], [7.48, 1.16, 7.95], [3.72, 1.18, 8.01], [1.85, 2.84, 8.71], [5.58, 2.87, 8.75], [7.38, 4.59, 9.67], [3.79, 4.59, 9.69], [7.45, 0.03, 10.53], [5.6, 6.15, 10.57], [1.85, 1.52, 11.04], [5.59, 1.68, 10.99], [3.8, 3.42, 12.1], [7.49, 3.22, 12.11], [5.57, 1.49, 13.25], [5.68, 6.12, 13.5], [1.83, 6.13, 13.54], [3.78, 4.63, 14.36], [7.55, 4.46, 14.37], [5.66, 2.8, 15.37], [1.89, 2.86, 15.49], [7.54, 1.09, 16.15], [3.78, 1.05, 16.08], [7.6, 5.58, 16.77], [3.8, 5.61, 16.83], [5.65, 3.94, 17.63], [1.9, 3.96, 17.68], [7.53, 2.19, 18.51], [3.79, 2.2, 18.53], [5.65, 0.52, 19.34], [1.89, 0.51, 19.34], [1.88, 5.07, 20.04], [5.67, 5.06, 20.03], [7.52, 3.39, 20.75], [3.77, 3.36, 20.82], [1.96, 1.63, 21.77], [5.56, 1.65, 21.79], [7.51, 8.03, 2.29], [3.75, 8.0, 2.29], [5.64, 9.72, 3.28], [9.38, 9.72, 3.29], [3.74, 11.42, 4.05], [7.5, 11.42, 4.06], [3.75, 6.87, 4.72], [7.5, 6.88, 4.75], [5.62, 8.54, 5.55], [9.38, 8.55, 5.56], [3.73, 10.26, 6.42], [7.5, 10.28, 6.44], [5.6, 11.95, 7.26], [9.38, 11.95, 7.26], [9.38, 7.4, 7.98], [5.6, 7.4, 7.94], [3.72, 9.06, 8.66], [7.5, 9.12, 8.74], [9.3, 10.85, 9.7], [5.66, 10.78, 9.59], [9.32, 6.28, 10.46], [7.47, 12.39, 10.59], [3.72, 7.78, 10.93], [7.47, 7.91, 10.94], [5.49, 9.43, 12.08], [9.32, 9.59, 12.1], [7.62, 7.72, 13.18], [3.79, 7.82, 13.23], [6.84, 11.17, 13.37], [3.74, 12.13, 13.39], [9.4, 10.71, 14.36], [7.64, 8.93, 15.36], [3.78, 8.98, 15.38], [9.47, 7.26, 16.13], [5.68, 7.31, 16.14], [9.34, 11.83, 16.77], [5.67, 11.85, 16.86], [7.52, 10.14, 17.64], [3.8, 10.15, 17.64], [9.43, 8.44, 18.52], [5.69, 8.41, 18.52], [7.54, 6.74, 19.34], [3.77, 6.75, 19.34], [3.77, 11.28, 20.04], [7.54, 11.29, 20.04], [9.39, 9.63, 20.76], [5.65, 9.58, 20.83], [3.84, 7.86, 21.77], [7.45, 7.88, 21.79], [2.06, 1.49, 13.35]]}, "run_times": ["search for forms and paths on the learned potential PET-MAD (179 atoms): 10,308 s on 16 vCPUs (Intel Xeon).", "r²SCAN relaxations of forms, paths and saddles in the DFT code, 73 runs (95 to 179 atoms): 104 to 2,479 s each on 8 vCPUs (AMD EPYC, AMD EPYC 9755, Intel Xeon).", "search for forms and paths on the learned potential PET-MAD, 11 runs (95 to 179 atoms): 2 to 3,291 s each on 8 vCPUs (AMD EPYC, Intel Xeon).", "r²SCAN single point, with a search for lower electronic states, in the DFT code, 16 runs (179 to 180 atoms): 55 to 92 s each on one H100.", "PBEsol stresses of the perfect crystal, for its lattice, in the DFT code (3 atoms): 6 s on 16 vCPUs (AMD EPYC).", "PBEsol single point, with a search for lower electronic states, in the DFT code, 7 runs (179 to 180 atoms): 23 to 27 s each on one H100.", "RPBE stresses of the perfect crystal, for its lattice, in the DFT code (3 atoms): 6 s on 16 vCPUs (AMD EPYC).", "RPBE single point, with a search for lower electronic states, in the DFT code, 6 runs (179 atoms): 25 to 35 s each on one H100.", "RPBE single point, with a search for lower electronic states, in the DFT code (180 atoms): 26 s on one H200.", "r²SCAN single point, with a search for lower electronic states, in the DFT code, 5 runs (95 to 96 atoms): 340 to 510 s each on 8 vCPUs (AMD EPYC).", "PBEsol single point, with a search for lower electronic states, in the DFT code, 3 runs (95 to 96 atoms): 139 to 158 s each on 8 vCPUs (AMD EPYC).", "RPBE single point, with a search for lower electronic states, in the DFT code, 3 runs (95 to 96 atoms): 137 to 169 s each on 8 vCPUs (AMD EPYC)."]}